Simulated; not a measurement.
{"material": "Cmc2₁ MoP₂(010) on P4₃2₁2 ZnP₂(001)", "family": "metals on semiconductors and insulators", "design": {"substrate": "ZnP2", "film": "MoP2", "fit": 1}, "method": "One abrupt interface between two stoichiometric slabs in vacuum, at 0 K, with the film strained to the substrate. Indices are on the axes of each space group's standard setting. Each crystal was relaxed beforehand in r²SCAN+rVV10 in VASP. The learned potential PET-MAD ranked its faces and endings, and with D3 chose the arrangement, and but for magnetic metals and some other magnets set the film's thinning and inner displacements and each slab's far face, which DFT holds as they are. r²SCAN+rVV10 in our DFT code (PAW, 480 eV, dipole correction) relaxed up to 6 Å on each side of the interface, and the same atoms of each slab alone, for up to three pairs of endings. The values are those of the pair with the highest work of separation less the cost of its two cuts, which is the potential's less what the bare slabs gain in DFT. Band edges are those of the unstrained bulk crystals in HSE06, plus any spin–orbit shift from r²SCAN in VASP, lined up by the atoms' potentials in each slab's middle, and followed to the interface along any field there.", "check_against_measurements": {"summary": "The barriers were compared with published measurements on 249 pairs, whatever face was measured and with a pair's two barriers related by its measured gap, and were 0.45 eV off for electrons and 0.53 for holes (root mean square), with the largest misses on wide gaps. Their differences between two substrates under one metal beat predicting none, though for electrons only narrowly without the gaps of over 5 eV, but those between two metals on one substrate didn't: they were 0.44 eV off against 0.38, though 70% of those measured at 0.2 eV or more had the right sign. The works were compared with those of 62 pairs, mostly from liquid drops on ceramics or glass and then raised by 28% (the median by which the solid metals' calculated surface energies exceed their liquids' measured surface tensions), and were 0.76 J/m² too high on average, most of all on nitrides, SiC and diamond, and their differences were worse than predicting none (1.04 against 0.54 J/m²). The dipole is unchecked. Where two metals' barriers were calculated to differ by 0.65 eV or more, the measured difference was typically a third of that, so a ranking of metals is the calculation's, and may not hold in real contacts. The 25 electron barriers that were calculated at 0.6 eV or less, with 1.5 eV or more for holes, were 0.5 eV too low on average. About a fifth of the library was added after this comparison: most of its magnets, ordered alloys and semimetals, every crystal of over 24 atoms, and those with Pr, Nd or a noble gas. Eleven electron barriers with those metals, seven of them Cr's, were then 0.77 eV off, or 0.43 without Cr on BN, which was 2.2 eV too low. Three more were stopped unfinished.", "properties": {"electron barrier": {"bar": "missed, with an error in a change of substrate of 0.63 eV, against a bar of 0.40 and 1.31 for predicting no change", "least_change_taken_as_resolved": "0.65 eV"}, "hole barrier": {"bar": "missed, with an error in a change of substrate of 0.80 eV, against a bar of 0.40 and 1.71 for predicting no change", "least_change_taken_as_resolved": "0.8 eV"}}, "failed": {"a barrier's change between two metals on one substrate": "an error of 0.44 eV, against a bar of 0.40 and 0.38 for predicting no change", "work of separation": "an error in a change of 1.04 J/m², against a bar of 0.45 and 0.54 for predicting no change"}}, "known_limit": "Against measurements of liquid metals on crystals with a gap, this method's works of separation did worse than predicting no change. They are those of ideal, clean faces, and can be many times the measured ones, above all on diamond, SiC and nitrides.", "warnings": ["Nothing tests how far the two crystals would react in time, or whether this interface could be grown. Other faces, endings or oxygen contents can give very different values."], "substrate": {"formula": "ZnP2", "space_group": "P4_32_12", "lattice_lengths_A": [5.037, 5.037, 18.366], "face": "(001)", "cells_in_the_ending": 1, "outer_planes_before_relaxing": "ZnP, P₂ at 1.4 Å, ZnP at 2.7 Å", "on_the_relaxed_bare_face": "each element's outermost atom lies at a depth of 0.0 Å for P and 0.4 Å for Zn", "hse06_gap_eV": 2.12, "r2scan_rvv10_gap_without_spin_orbit_coupling_eV": 1.59, "spin_orbit_coupling_included": true, "bare_ionisation_energy_eV": 5.39, "bare_electron_affinity_eV": 3.26}, "film": {"formula": "MoP2", "space_group": "Cmc2_1", "lattice_lengths_A": [3.156, 11.183, 4.99], "face": "(010)", "cells_in_the_ending": 1, "outer_planes_before_relaxing": "P, MoP at 1.3 Å", "on_the_relaxed_bare_face": "each element's outermost atom lies at a depth of 0.0 Å for P and 1.3 Å for Mo", "note": "The lattice lengths are the unstrained crystal's, and the bare levels the strained film's.", "bare_work_function_eV": 4.98}, "fit": "5 cells of MoP₂(010) on 3 of ZnP₂(001), with [001] along [100], in 76.1 Å² and 162 atoms; the film is strained by +0.9% and −4.2% in the plane and +1.0% along its normal", "values": {"electron_barrier_eV": 1.4, "hole_barrier_eV": 0.73, "work_of_separation_J_per_m2": 1.0, "shortest_distance_across_A": 2.29, "interface_dipole_eV": 0.32}, "standard_errors": {}, "definitions": {"electron_barrier_eV": "The substrate's conduction edge less the Fermi level.", "hole_barrier_eV": "The Fermi level less the substrate's valence edge.", "work_of_separation_J_per_m2": "The energy to part the interface into two relaxed slabs, with the film still strained.", "shortest_distance_across_A": "The shortest distance between an atom of the substrate and one of the film.", "interface_dipole_eV": "How far joining raises the film's levels against the substrate's, from where a common vacuum level puts them."}, "search": ["the learned potential PET-MAD, with D3's dispersion, relaxed 32 placings, and has a work of separation of 1.14 J/m² for this one", "ZnP₂ ends, before relaxing and in one cell of its face, in ZnP, P₂ at 1.4 Å, ZnP at 2.7 Å", "MoP₂ ends, before relaxing and in one cell of its face, in P, MoP at 1.3 Å"], "other_endings": [], "bonding": "shortest distance across 2.29 Å (P–Zn, the film's atom first); contacts within 1.17 times their covalent radii and 0.7 Å of both atoms' shortest: P–Zn 3.9 per nm² at 2.29–2.37 Å, Mo–P 1.3 per nm² at 3.05 Å", "structure": {"cell_A": [[5.037, 0.0, 0.0], [0.0, 15.11, 0.0], [0.0, 0.0, 48.0]], "symbols": "Zn P P P P Zn Zn P P P P Zn Zn P P P P Zn Zn P P P P Zn Zn P P P P Zn Zn P P P P Zn Zn P P P P Zn Zn P P P P Zn Zn P P P P Zn Zn P P P P Zn Zn P P P P Zn Zn P P P P Zn P Mo P P Mo P P Mo P P Mo P P Mo P P Mo P P Mo P P Mo P P Mo P P Mo P P Mo P P Mo P P Mo P P Mo P P Mo P P Mo P P Mo P P Mo P P Mo P P Mo P P Mo P P Mo P P Mo P P Mo P P Mo P P Mo P P Mo P P Mo P P Mo P P Mo P", "substrate_atoms": 72, "positions_from_the_learned_potential_A": [[2.03, 4.4, 7.32], [3.63, 1.01, 6.91], [2.63, 2.39, 8.26], [0.03, 0.04, 8.31], [0.97, 1.59, 9.51], [4.34, 3.27, 9.65], [1.74, 0.68, 11.51], [3.43, 4.04, 11.66], [5.0, 4.94, 12.85], [2.56, 2.42, 12.89], [4.12, 1.52, 14.08], [0.77, 3.2, 14.24], [3.2, 0.77, 16.1], [1.52, 4.12, 16.25], [2.42, 2.56, 17.45], [4.94, 5.0, 17.48], [4.04, 3.43, 18.67], [0.68, 1.74, 18.81], [3.26, 4.35, 20.68], [1.63, 0.98, 20.76], [0.09, 0.07, 21.96], [2.41, 2.63, 22.0], [0.89, 3.46, 23.3], [4.2, 1.8, 23.24], [2.03, 9.44, 7.32], [3.63, 6.05, 6.91], [2.63, 7.43, 8.26], [0.03, 5.07, 8.31], [0.97, 6.63, 9.51], [4.34, 8.3, 9.65], [1.74, 5.72, 11.51], [3.43, 9.07, 11.66], [5.0, 9.98, 12.85], [2.56, 7.46, 12.89], [4.12, 6.56, 14.08], [0.77, 8.24, 14.24], [3.2, 5.81, 16.1], [1.52, 9.16, 16.25], [2.42, 7.6, 17.45], [4.94, 10.03, 17.48], [4.04, 8.48, 18.69], [0.67, 6.78, 18.83], [3.31, 9.42, 20.75], [1.56, 6.01, 20.82], [0.02, 5.07, 22.02], [2.38, 7.68, 22.02], [0.9, 8.49, 23.39], [4.22, 6.89, 23.2], [2.03, 14.48, 7.32], [3.63, 11.08, 6.91], [2.63, 12.47, 8.26], [0.03, 10.11, 8.31], [0.97, 11.66, 9.51], [4.34, 13.34, 9.65], [1.74, 10.75, 11.51], [3.43, 14.11, 11.66], [5.0, 15.01, 12.85], [2.56, 12.5, 12.89], [4.12, 11.59, 14.08], [0.77, 13.27, 14.24], [3.2, 10.85, 16.1], [1.52, 14.2, 16.25], [2.42, 12.63, 17.45], [4.94, 15.07, 17.48], [4.07, 13.48, 18.66], [0.7, 11.79, 18.85], [3.31, 14.43, 20.64], [1.59, 11.06, 20.88], [0.05, 10.18, 22.16], [2.45, 12.75, 22.02], [0.99, 13.7, 23.32], [4.3, 12.08, 23.29], [0.76, 12.86, 41.09], [4.37, 14.37, 39.7], [2.42, 12.86, 39.66], [4.94, 12.86, 37.94], [1.84, 14.37, 37.71], [3.35, 12.86, 36.49], [0.86, 14.38, 35.4], [4.36, 12.85, 34.19], [2.44, 14.35, 33.93], [4.95, 11.33, 32.33], [1.85, 12.85, 32.08], [3.38, 14.38, 30.87], [0.86, 12.86, 29.76], [4.38, 14.37, 28.54], [2.45, 12.88, 28.31], [5.01, 12.83, 26.7], [1.87, 11.33, 26.6], [3.36, 12.73, 25.32], [0.76, 9.84, 41.09], [4.37, 11.35, 39.7], [2.42, 9.84, 39.66], [4.94, 9.84, 37.94], [1.84, 11.35, 37.71], [3.35, 9.84, 36.49], [0.86, 11.36, 35.4], [4.36, 9.83, 34.19], [2.44, 11.33, 33.93], [4.95, 8.3, 32.33], [1.85, 9.82, 32.08], [3.38, 11.36, 30.87], [0.84, 9.82, 29.78], [4.37, 11.34, 28.59], [2.43, 9.8, 28.33], [4.95, 9.85, 26.64], [1.86, 8.33, 26.47], [3.31, 9.89, 25.19], [0.76, 6.82, 41.09], [4.37, 8.32, 39.7], [2.42, 6.82, 39.66], [4.94, 6.81, 37.94], [1.84, 8.32, 37.71], [3.35, 6.81, 36.49], [0.86, 8.33, 35.4], [4.36, 6.8, 34.19], [2.44, 8.31, 33.93], [4.95, 5.28, 32.33], [1.85, 6.8, 32.08], [3.38, 8.33, 30.87], [0.85, 6.82, 29.77], [4.36, 8.32, 28.55], [2.43, 6.83, 28.31], [4.98, 6.8, 26.68], [1.86, 5.29, 26.59], [3.31, 6.74, 25.3], [0.76, 3.8, 41.09], [4.37, 5.3, 39.7], [2.42, 3.79, 39.66], [4.94, 3.79, 37.94], [1.84, 5.3, 37.71], [3.35, 3.79, 36.49], [0.86, 5.31, 35.4], [4.36, 3.78, 34.19], [2.44, 5.28, 33.93], [4.95, 2.26, 32.33], [1.85, 3.78, 32.08], [3.38, 5.31, 30.87], [0.84, 3.79, 29.79], [4.37, 5.31, 28.59], [2.44, 3.78, 28.36], [4.95, 3.79, 26.69], [1.87, 2.3, 26.57], [3.3, 3.82, 25.24], [0.76, 0.77, 41.09], [4.37, 2.28, 39.7], [2.42, 0.77, 39.66], [4.94, 0.77, 37.94], [1.84, 2.28, 37.71], [3.35, 0.77, 36.49], [0.86, 2.29, 35.4], [4.36, 0.76, 34.19], [2.44, 2.26, 33.93], [4.95, 14.35, 32.33], [1.85, 0.76, 32.08], [3.38, 2.29, 30.87], [0.86, 0.76, 29.76], [4.37, 2.27, 28.58], [2.44, 0.74, 28.29], [4.99, 0.78, 26.64], [1.89, 14.36, 26.43], [3.35, 0.87, 25.23]], "relaxed_positions_A": [[2.03, 4.4, 7.32], [3.63, 1.01, 6.91], [2.63, 2.39, 8.26], [0.03, 0.04, 8.31], [0.97, 1.59, 9.51], [4.34, 3.27, 9.65], [1.74, 0.68, 11.51], [3.43, 4.04, 11.66], [5.0, 4.94, 12.85], [2.56, 2.42, 12.89], [4.12, 1.52, 14.08], [0.77, 3.2, 14.24], [3.2, 0.77, 16.1], [1.52, 4.12, 16.25], [2.42, 2.56, 17.45], [4.94, 5.0, 17.48], [4.04, 3.43, 18.68], [0.67, 1.75, 18.81], [3.27, 4.37, 20.67], [1.64, 1.02, 20.78], [0.12, 0.06, 21.96], [2.45, 2.65, 22.02], [0.93, 3.45, 23.33], [4.25, 1.8, 23.21], [2.03, 9.44, 7.32], [3.63, 6.05, 6.91], [2.63, 7.43, 8.26], [0.03, 5.07, 8.31], [0.97, 6.63, 9.51], [4.34, 8.3, 9.65], [1.74, 5.72, 11.51], [3.43, 9.07, 11.66], [5.0, 9.98, 12.85], [2.56, 7.46, 12.89], [4.12, 6.56, 14.08], [0.77, 8.24, 14.24], [3.2, 5.81, 16.1], [1.52, 9.16, 16.25], [2.42, 7.6, 17.45], [4.94, 10.03, 17.48], [4.03, 8.48, 18.71], [0.67, 6.78, 18.83], [3.33, 9.44, 20.76], [1.56, 6.02, 20.86], [0.03, 5.05, 22.05], [2.4, 7.69, 22.05], [0.93, 8.47, 23.47], [4.24, 6.88, 23.19], [2.03, 14.48, 7.32], [3.63, 11.08, 6.91], [2.63, 12.47, 8.26], [0.03, 10.11, 8.31], [0.97, 11.66, 9.51], [4.34, 13.34, 9.65], [1.74, 10.75, 11.51], [3.43, 14.11, 11.66], [5.0, 15.01, 12.85], [2.56, 12.5, 12.89], [4.12, 11.59, 14.08], [0.77, 13.27, 14.24], [3.2, 10.85, 16.1], [1.52, 14.2, 16.25], [2.42, 12.63, 17.45], [4.94, 15.07, 17.48], [4.06, 13.48, 18.66], [0.7, 11.79, 18.86], [3.32, 14.46, 20.63], [1.6, 11.09, 20.94], [0.09, 10.18, 22.23], [2.49, 12.8, 22.04], [1.04, 13.76, 23.38], [4.35, 12.12, 23.26], [0.74, 12.85, 41.06], [4.34, 14.35, 39.67], [2.4, 12.85, 39.62], [4.92, 12.85, 37.91], [1.82, 14.36, 37.68], [3.33, 12.84, 36.46], [0.84, 14.36, 35.37], [4.34, 12.83, 34.16], [2.42, 14.34, 33.9], [4.93, 11.31, 32.3], [1.83, 12.83, 32.05], [3.36, 14.36, 30.84], [0.84, 12.85, 29.74], [4.35, 14.36, 28.51], [2.42, 12.85, 28.27], [4.99, 12.84, 26.71], [1.84, 11.31, 26.54], [3.37, 12.7, 25.3], [0.74, 9.83, 41.06], [4.34, 11.33, 39.67], [2.4, 9.82, 39.62], [4.92, 9.82, 37.91], [1.82, 11.33, 37.68], [3.33, 9.82, 36.46], [0.84, 11.34, 35.37], [4.34, 9.81, 34.16], [2.42, 11.31, 33.9], [4.93, 8.29, 32.3], [1.83, 9.81, 32.05], [3.36, 11.34, 30.84], [0.83, 9.81, 29.75], [4.34, 11.33, 28.54], [2.4, 9.81, 28.29], [4.9, 9.82, 26.64], [1.82, 8.33, 26.38], [3.29, 9.87, 25.15], [0.74, 6.8, 41.06], [4.34, 8.31, 39.67], [2.4, 6.8, 39.62], [4.92, 6.8, 37.91], [1.82, 8.31, 37.68], [3.33, 6.8, 36.46], [0.84, 8.32, 35.37], [4.34, 6.79, 34.16], [2.42, 8.29, 33.9], [4.93, 5.27, 32.3], [1.83, 6.79, 32.05], [3.36, 8.32, 30.84], [0.83, 6.8, 29.75], [4.33, 8.31, 28.52], [2.39, 6.8, 28.27], [4.94, 6.8, 26.69], [1.83, 5.27, 26.51], [3.31, 6.73, 25.28], [0.74, 3.78, 41.06], [4.34, 5.29, 39.67], [2.4, 3.78, 39.62], [4.92, 3.78, 37.91], [1.82, 5.29, 37.68], [3.33, 3.78, 36.46], [0.84, 5.3, 35.37], [4.34, 3.77, 34.16], [2.42, 5.27, 33.9], [4.93, 2.25, 32.3], [1.83, 3.77, 32.05], [3.36, 5.3, 30.84], [0.83, 3.77, 29.76], [4.34, 5.29, 28.55], [2.41, 3.77, 28.31], [4.93, 3.78, 26.7], [1.86, 2.29, 26.47], [3.33, 3.83, 25.21], [0.74, 0.76, 41.06], [4.34, 2.27, 39.67], [2.4, 0.76, 39.62], [4.92, 0.76, 37.91], [1.82, 2.27, 37.68], [3.33, 0.76, 36.46], [0.84, 2.28, 35.37], [4.34, 0.75, 34.16], [2.42, 2.25, 33.9], [4.93, 14.34, 32.3], [1.83, 0.74, 32.05], [3.36, 2.28, 30.84], [0.85, 0.75, 29.73], [4.35, 2.26, 28.53], [2.4, 0.75, 28.23], [4.96, 0.75, 26.64], [1.88, 14.33, 26.33], [3.35, 0.83, 25.18]], "largest_force_eV_per_A": 0.057}, "run_times": ["structure search with the learned potential PET-MAD and D3 (162 atoms): 303 s on 16 vCPUs (AMD EPYC).", "r²SCAN+rVV10 potentials and edges of a bulk crystal in our DFT code (24 atoms): 7 s on 16 vCPUs (AMD EPYC).", "HSE06 band edges of a bulk crystal in our DFT code (24 atoms): 18 s on 60 vCPUs (AMD EPYC).", "r²SCAN+rVV10 relaxation of a slab in our DFT code, 3 runs (72 to 162 atoms): 125 to 697 s each on 16 vCPUs (Intel Xeon).", "r²SCAN+rVV10 single point of a slab in our DFT code, 3 runs (72 to 162 atoms): 61 to 353 s each on 16 vCPUs (AMD EPYC, Intel Xeon)."]}